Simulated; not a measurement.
{"material": "R-3m YOF(0001) on C2/m Y₂Si₂O₇(110)", "family": "junctions of semiconductors and insulators", "design": {"substrate": "Y2Si2O7", "film": "YOF", "fit": 1}, "method": "One abrupt interface between two stoichiometric slabs in vacuum, at 0 K, with the film strained to the substrate. Indices are on the axes of each space group's standard setting. Each crystal was relaxed beforehand in r²SCAN+rVV10 in VASP. The learned potential PET-MAD ranked its faces and endings, and with D3 chose the arrangement, and but for magnetic metals and some other magnets set the film's thinning and inner displacements and each slab's far face, which DFT holds as they are. r²SCAN+rVV10 in our DFT code (PAW, 480 eV, dipole correction) relaxed up to 6 Å on each side of the interface, and the same atoms of each slab alone, for up to three pairs of endings. The values are those of the pair with the highest work of separation less the cost of its two cuts, which is the potential's less what the bare slabs gain in DFT. Band edges are those of the unstrained bulk crystals in HSE06, plus any spin–orbit shift from r²SCAN in VASP, lined up by the atoms' potentials in each slab's middle, and followed to the interface along any field there.", "check_against_measurements": {"summary": "The valence offsets were compared with published measurements on 103 pairs, whatever face was measured, and the conduction offsets on 40, many of them derived from measured gaps. They were 0.91 and 0.93 eV off (root mean square). Half of the valence offsets were within 0.38 eV, but 19 missed by over 1 eV, and the worst by 3.9 eV. Sorted afterwards, those with a face that is said to be made neutral by a partly filled plane, or with a warning of a field, did no better than predicting no change, and those with a gap of over 6 eV were about 1.2 eV off. The work and the dipole are unchecked. About a fifth of the library was added after this comparison: most of its magnets, ordered alloys and semimetals, every crystal of over 24 atoms, and those with Pr, Nd or a noble gas.", "properties": {"valence offset": {"bar": "missed, with a mean error in a change of 0.92 eV, against a bar of 0.35 and 1.76 for predicting no change", "least_change_taken_as_resolved": "0.95 eV"}, "conduction offset": {"bar": "missed, with a mean error in a change of 0.70 eV, against a bar of 0.35 and 1.42 for predicting no change", "least_change_taken_as_resolved": "0.95 eV"}}}, "known_limit": "Our DFT code often warns that a k-mesh, which is shifted off Γ, lacks the crystal's symmetry. For 107 bulk crystals with that warning, the HSE06 gaps were within 0.1 eV of VASP's. Its effect on the slabs is untested.", "warnings": ["Nothing tests how far the two crystals would react in time, or whether this interface could be grown. Other faces, endings or oxygen contents can give very different values."], "caution": "Some of these results are doubtful; see the notes after them.", "substrate": {"formula": "Y2Si2O7", "space_group": "C2/m", "lattice_lengths_A": [6.876, 8.965, 4.718], "face": "(110)", "cells_in_the_ending": 1, "outer_planes_before_relaxing": "O₂, Y at 0.4 Å, Si at 0.9 Å, O at 1.6 Å", "on_the_relaxed_bare_face": "each element's outermost atom lies at a depth of 0.0 Å for O, 0.6 Å for Y and 0.9 Å for Si", "hse06_gap_eV": 6.62, "r2scan_rvv10_gap_without_spin_orbit_coupling_eV": 5.37, "spin_orbit_coupling_included": true, "bare_ionisation_energy_eV": 7.84, "bare_electron_affinity_eV": 1.22}, "film": {"formula": "YOF", "space_group": "R-3m", "lattice_lengths_A": [3.786, 3.786, 18.832], "face": "(0001)", "cells_in_the_ending": 1, "outer_planes_before_relaxing": "F, Y at 1.0 Å, O at 1.6 Å", "on_the_relaxed_bare_face": "each element's outermost atom lies at a depth of 0.0 Å for F, 1.0 Å for Y and 1.5 Å for O", "note": "The lattice lengths are the unstrained crystal's, and the bare levels the strained film's.", "hse06_gap_eV": 6.66, "r2scan_rvv10_gap_without_spin_orbit_coupling_eV": 5.47, "spin_orbit_coupling_included": true, "bare_ionisation_energy_eV": 7.39, "bare_electron_affinity_eV": 0.73}, "fit": "6 cells of YOF(0001) on 3 of Y₂Si₂O₇(110), with [1-210] along [1-1-2], in 79.3 Å² and 240 atoms; the film is strained by +3.7% and +2.7% in the plane and −2.7% along its normal", "values": {"valence_offset_eV": 0.63, "conduction_offset_eV": 0.67, "work_of_separation_J_per_m2": 1.27, "shortest_distance_across_A": 2.23, "interface_dipole_eV": 0.18, "alignment": "staggered (type II), with the lower conduction edge in Y₂Si₂O₇ and the higher valence edge in YOF"}, "standard_errors": {}, "definitions": {"valence_offset_eV": "The film's valence edge less the substrate's.", "conduction_offset_eV": "The film's conduction edge less the substrate's.", "work_of_separation_J_per_m2": "The energy to part the interface into two relaxed slabs, with the film still strained.", "shortest_distance_across_A": "The shortest distance between an atom of the substrate and one of the film.", "interface_dipole_eV": "How far joining raises the film's levels against the substrate's, from where a common vacuum level puts them."}, "search": ["the learned potential PET-MAD, with D3's dispersion, relaxed 32 placings, and has a work of separation of 1.30 J/m² for this one", "Y₂Si₂O₇ ends, before relaxing and in one cell of its face, in O₂, Y at 0.4 Å, Si at 0.9 Å, O at 1.6 Å", "YOF ends, before relaxing and in one cell of its face, in F, Y at 1.0 Å, O at 1.6 Å"], "other_endings": [], "bonding": "shortest distance across 2.23 Å (F–Y, the film's atom first); contacts within 1.17 times their covalent radii and 0.7 Å of both atoms' shortest: F–Y 7.6 per nm² at 2.23–2.44 Å, Y–O 7.6 per nm² at 2.38–2.68 Å", "structure": {"cell_A": [[-5.417, 5.606, 0.0], [-8.736, -5.606, 0.0], [0.0, 0.0, 51.84]], "symbols": "O O Y Si O O O Si Y O O O O Y Si O O O Si Y O O O O Y Si O O O Si Y O O O O Y Si O O O Si Y O O O O Y Si O O O Si Y O O O O Y Si O O O Si Y O O O O Y Si O O O Si Y O O O O Y Si O O O Si Y O O O O Y Si O O O Si Y O O O O Y Si O O O Si Y O O O O Y Si O O O Si Y O O O O Y Si O O O Si Y O O F Y O O Y F F Y O O Y F F Y O O Y F F Y O O Y F F Y O O Y F F Y O O Y F F Y O O Y F F Y O O Y F F Y O O Y F F Y O O Y F F Y O O Y F F Y O O Y F F Y O O Y F F Y O O Y F F Y O O Y F F Y O O Y F F Y O O Y F F Y O O Y F", "substrate_atoms": 132, "positions_from_the_learned_potential_A": [[-6.6, 0.4, 6.82], [-9.83, 2.73, 6.56], [-2.88, -1.48, 7.17], [-5.94, 1.7, 7.5], [-7.07, 2.68, 8.23], [-4.98, 1.18, 8.76], [-3.58, -1.08, 9.17], [-9.17, 0.11, 9.88], [-7.54, 3.09, 10.37], [-0.98, -0.57, 10.67], [-8.26, 1.02, 10.88], [-6.1, 2.36, 12.02], [-3.27, -1.59, 12.05], [-6.82, 0.29, 12.45], [-5.17, 3.36, 12.92], [-6.1, 4.51, 13.63], [-9.17, 2.48, 14.1], [-7.54, 0.45, 14.56], [-8.46, 1.6, 15.27], [-6.82, 4.67, 15.75], [-4.94, 0.94, 16.14], [-7.54, 2.6, 16.17], [-5.4, 3.93, 17.41], [-2.57, -0.03, 17.44], [-6.12, 1.85, 17.83], [-3.77, -0.68, 18.31], [-9.41, 0.46, 19.02], [-3.06, -1.56, 19.48], [-6.84, 2.02, 19.95], [-7.76, 3.16, 20.66], [-5.42, 0.63, 21.13], [-8.96, 2.51, 21.53], [-6.84, 4.16, 21.56], [-3.92, -0.14, 22.74], [-6.55, 1.46, 22.9], [-5.42, 3.4, 23.22], [-7.8, 0.78, 23.67], [-8.7, 1.96, 24.37], [-2.32, -0.08, 24.89], [-6.11, 3.51, 25.37], [-1.61, -0.94, 26.12], [-9.39, 2.26, 26.37], [-2.77, -1.62, 27.03], [-5.84, 0.52, 26.79], [-1.88, 0.4, 6.82], [-5.11, 2.73, 6.56], [-12.32, -1.48, 7.17], [-9.95, -3.9, 7.5], [-11.09, -2.92, 8.23], [-9.0, -4.42, 8.76], [-13.01, -1.08, 9.17], [-4.45, 0.11, 9.88], [-11.56, -2.51, 10.37], [-10.41, -0.57, 10.67], [-3.54, 1.02, 10.88], [-10.11, -3.24, 12.02], [-3.97, 4.02, 12.05], [-2.1, 0.29, 12.45], [-9.19, -2.24, 12.92], [-10.11, -1.1, 13.63], [-4.46, 2.48, 14.1], [-2.82, 0.45, 14.56], [-3.74, 1.6, 15.27], [-10.83, -0.93, 15.75], [-8.96, -4.66, 16.14], [-2.82, 2.6, 16.17], [-9.41, -1.68, 17.41], [-12.01, -0.03, 17.44], [-10.13, -3.76, 17.83], [-13.21, -0.68, 18.31], [-4.7, 0.46, 19.02], [-12.49, -1.56, 19.48], [-2.12, 2.02, 19.95], [-11.78, -2.44, 20.66], [-0.7, 0.63, 21.13], [-4.24, 2.51, 21.53], [-10.85, -1.45, 21.56], [-13.43, -0.13, 22.78], [-1.8, 1.51, 22.85], [-9.41, -2.17, 23.26], [-3.0, 0.82, 23.68], [-3.92, 2.01, 24.3], [-11.74, -0.03, 24.79], [-10.09, -1.93, 25.4], [-11.07, -0.79, 26.08], [-4.47, 2.27, 26.37], [-12.25, -1.44, 26.95], [-0.61, -0.06, 27.04], [-11.32, 0.4, 6.82], [-9.13, -2.88, 6.56], [-7.6, -1.48, 7.17], [-10.65, 1.7, 7.5], [-6.37, -2.92, 8.23], [-9.7, 1.18, 8.76], [-8.29, -1.08, 9.17], [-13.89, 0.11, 9.88], [-6.84, -2.51, 10.37], [-5.69, -0.57, 10.67], [-7.56, -4.59, 10.88], [-5.4, -3.24, 12.02], [-7.99, -1.59, 12.05], [-11.53, 0.29, 12.45], [-4.47, -2.24, 12.92], [-5.4, -1.1, 13.63], [-8.48, -3.13, 14.1], [-12.25, 0.45, 14.56], [-7.76, -4.01, 15.27], [-6.12, -0.93, 15.75], [-9.66, 0.94, 16.14], [-6.84, -3.01, 16.17], [-4.7, -1.68, 17.41], [-7.29, -0.03, 17.44], [-10.83, 1.85, 17.83], [-8.49, -0.68, 18.31], [-8.72, -5.14, 19.02], [-7.78, -1.56, 19.48], [-6.14, -3.59, 19.95], [-7.06, -2.44, 20.66], [-10.13, 0.63, 21.13], [-8.26, -3.1, 21.53], [-6.14, -1.45, 21.56], [-8.71, -0.12, 22.67], [-11.33, 1.57, 22.82], [-4.72, -2.18, 23.2], [-12.52, 0.87, 23.69], [-8.04, -3.63, 24.44], [-7.31, -0.32, 24.78], [-5.21, -1.78, 25.36], [-6.4, -0.84, 26.06], [-8.85, -3.48, 26.53], [-7.27, -1.87, 26.95], [-10.19, 0.29, 26.93], [-4.97, 4.79, 45.28], [-1.73, -0.18, 44.29], [-8.82, -4.23, 43.76], [-1.73, -0.17, 42.08], [-3.91, 0.45, 41.55], [-4.98, 4.81, 40.55], [-6.62, 3.26, 39.18], [-4.98, 4.81, 38.18], [-1.73, -0.17, 37.67], [-4.98, 4.81, 35.95], [-1.73, -0.17, 35.44], [-8.83, -4.22, 34.44], [-1.74, -0.16, 33.02], [-3.9, 0.46, 32.07], [-4.96, 4.83, 31.52], [-6.64, 3.43, 29.77], [-4.93, 4.9, 29.14], [-2.43, 1.7, 27.15], [-3.37, -1.75, 45.28], [-5.55, -1.11, 44.29], [-3.9, 0.44, 43.76], [-5.55, -1.11, 42.08], [-7.72, -0.49, 41.55], [-3.37, -1.73, 40.55], [-10.43, 2.32, 39.18], [-3.37, -1.73, 38.18], [-5.55, -1.11, 37.67], [-3.37, -1.72, 35.95], [-5.55, -1.11, 35.44], [-3.91, 0.45, 34.44], [-5.57, -1.07, 33.04], [-7.74, -0.48, 32.1], [-3.41, -1.78, 31.58], [-10.44, 2.18, 29.75], [-3.35, -1.73, 29.38], [-5.46, -1.14, 28.75], [-7.18, -2.68, 45.28], [-9.36, -2.05, 44.29], [-7.72, -0.5, 43.76], [-9.36, -2.04, 42.08], [-11.54, -1.42, 41.55], [-7.19, -2.66, 40.55], [-8.83, -4.22, 39.18], [-7.19, -2.66, 38.18], [-9.36, -2.04, 37.67], [-7.19, -2.66, 35.95], [-9.36, -2.04, 35.44], [-7.72, -0.48, 34.44], [-9.31, -2.03, 33.07], [-11.58, -1.35, 32.09], [-7.17, -2.68, 31.51], [-8.98, -4.28, 29.83], [-7.14, -2.58, 29.3], [-9.42, -2.18, 28.35], [-2.26, 1.99, 45.28], [-4.44, 2.62, 44.29], [-11.53, -1.43, 43.76], [-4.44, 2.63, 42.08], [-6.62, 3.25, 41.55], [-2.27, 2.01, 40.55], [-3.91, 0.45, 39.18], [-2.27, 2.01, 38.18], [-4.44, 2.63, 37.67], [-2.27, 2.01, 35.95], [-4.44, 2.63, 35.44], [-11.54, -1.42, 34.44], [-4.49, 2.63, 33.06], [-6.57, 3.29, 32.02], [-2.31, 2.1, 31.62], [-3.69, 0.42, 29.84], [-2.32, 2.13, 29.43], [-4.6, 2.53, 28.57], [-6.07, 1.06, 45.28], [-8.26, 1.69, 44.29], [-6.61, 3.24, 43.76], [-8.26, 1.7, 42.08], [-10.43, 2.31, 41.55], [-6.08, 1.08, 40.55], [-7.72, -0.48, 39.18], [-6.08, 1.08, 38.18], [-8.26, 1.7, 37.67], [-6.08, 1.08, 35.95], [-8.26, 1.7, 35.44], [-6.62, 3.26, 34.44], [-8.21, 1.67, 33.04], [-10.43, 2.28, 32.06], [-6.05, 1.08, 31.45], [-7.78, -0.47, 29.86], [-6.14, 0.97, 29.27], [-8.24, 1.65, 28.26], [-9.89, 0.12, 45.28], [-12.07, 0.75, 44.29], [-10.43, 2.31, 43.76], [-12.07, 0.76, 42.08], [-8.83, -4.23, 41.55], [-9.9, 0.14, 40.55], [-11.54, -1.42, 39.18], [-9.9, 0.14, 38.18], [-12.07, 0.76, 37.67], [-9.9, 0.14, 35.95], [-12.07, 0.76, 35.44], [-10.43, 2.32, 34.44], [-12.08, 0.79, 33.07], [-8.85, -4.22, 32.05], [-9.89, 0.13, 31.58], [-11.57, -1.28, 29.82], [-9.85, 0.07, 29.29], [-7.22, -4.37, 27.92]], "relaxed_positions_A": [[-6.6, 0.4, 6.82], [-9.83, 2.73, 6.56], [-2.88, -1.48, 7.17], [-5.94, 1.7, 7.5], [-7.07, 2.68, 8.23], [-4.98, 1.18, 8.76], [-3.58, -1.08, 9.17], [-9.17, 0.11, 9.88], [-7.54, 3.09, 10.37], [-0.98, -0.57, 10.67], [-8.26, 1.02, 10.88], [-6.1, 2.36, 12.02], [-3.27, -1.59, 12.05], [-6.82, 0.29, 12.45], [-5.17, 3.36, 12.92], [-6.1, 4.51, 13.63], [-9.17, 2.48, 14.1], [-7.54, 0.45, 14.56], [-8.46, 1.6, 15.27], [-6.82, 4.67, 15.75], [-4.94, 0.94, 16.14], [-7.54, 2.6, 16.17], [-5.4, 3.93, 17.41], [-2.57, -0.03, 17.44], [-6.12, 1.85, 17.83], [-3.77, -0.68, 18.31], [-9.41, 0.46, 19.02], [-3.06, -1.56, 19.48], [-6.84, 2.02, 19.95], [-7.76, 3.16, 20.66], [-5.42, 0.63, 21.13], [-8.96, 2.51, 21.53], [-6.84, 4.16, 21.56], [-3.92, -0.14, 22.75], [-6.55, 1.46, 22.9], [-5.42, 3.41, 23.21], [-7.8, 0.78, 23.67], [-8.7, 1.96, 24.37], [-2.32, -0.07, 24.9], [-6.11, 3.52, 25.37], [-1.6, -0.94, 26.12], [-9.39, 2.26, 26.37], [-2.77, -1.63, 27.03], [-5.85, 0.52, 26.8], [-1.88, 0.4, 6.82], [-5.11, 2.73, 6.56], [-12.32, -1.48, 7.17], [-9.95, -3.9, 7.5], [-11.09, -2.92, 8.23], [-9.0, -4.42, 8.76], [-13.01, -1.08, 9.17], [-4.45, 0.11, 9.88], [-11.56, -2.51, 10.37], [-10.41, -0.57, 10.67], [-3.54, 1.02, 10.88], [-10.11, -3.24, 12.02], [-3.97, 4.02, 12.05], [-2.1, 0.29, 12.45], [-9.19, -2.24, 12.92], [-10.11, -1.1, 13.63], [-4.46, 2.48, 14.1], [-2.82, 0.45, 14.56], [-3.74, 1.6, 15.27], [-10.83, -0.93, 15.75], [-8.96, -4.66, 16.14], [-2.82, 2.6, 16.17], [-9.41, -1.68, 17.41], [-12.01, -0.03, 17.44], [-10.13, -3.76, 17.83], [-13.21, -0.68, 18.31], [-4.7, 0.46, 19.02], [-12.49, -1.56, 19.48], [-2.12, 2.02, 19.95], [-11.78, -2.44, 20.66], [-0.7, 0.63, 21.13], [-4.24, 2.51, 21.53], [-10.85, -1.45, 21.56], [-13.43, -0.13, 22.78], [-1.8, 1.51, 22.85], [-9.42, -2.17, 23.26], [-2.99, 0.82, 23.68], [-3.92, 2.01, 24.3], [-11.76, -0.03, 24.8], [-10.09, -1.93, 25.4], [-11.07, -0.79, 26.08], [-4.47, 2.27, 26.36], [-12.24, -1.44, 26.97], [-0.61, -0.06, 27.04], [-11.32, 0.4, 6.82], [-9.13, -2.88, 6.56], [-7.6, -1.48, 7.17], [-10.65, 1.7, 7.5], [-6.37, -2.92, 8.23], [-9.7, 1.18, 8.76], [-8.29, -1.08, 9.17], [-13.89, 0.11, 9.88], [-6.84, -2.51, 10.37], [-5.69, -0.57, 10.67], [-7.56, -4.59, 10.88], [-5.4, -3.24, 12.02], [-7.99, -1.59, 12.05], [-11.53, 0.29, 12.45], [-4.47, -2.24, 12.92], [-5.4, -1.1, 13.63], [-8.48, -3.13, 14.1], [-12.25, 0.45, 14.56], [-7.76, -4.01, 15.27], [-6.12, -0.93, 15.75], [-9.66, 0.94, 16.14], [-6.84, -3.01, 16.17], [-4.7, -1.68, 17.41], [-7.29, -0.03, 17.44], [-10.83, 1.85, 17.83], [-8.49, -0.68, 18.31], [-8.72, -5.14, 19.02], [-7.78, -1.56, 19.48], [-6.14, -3.59, 19.95], [-7.06, -2.44, 20.66], [-10.13, 0.63, 21.13], [-8.26, -3.1, 21.53], [-6.14, -1.45, 21.56], [-8.72, -0.12, 22.68], [-11.33, 1.57, 22.83], [-4.73, -2.17, 23.19], [-12.52, 0.87, 23.69], [-8.04, -3.63, 24.44], [-7.31, -0.32, 24.77], [-5.2, -1.77, 25.37], [-6.4, -0.84, 26.06], [-8.85, -3.49, 26.51], [-7.26, -1.87, 26.95], [-10.19, 0.29, 26.93], [-4.96, 4.79, 45.24], [-1.73, -0.19, 44.25], [-8.82, -4.24, 43.72], [-1.73, -0.18, 42.04], [-3.9, 0.44, 41.51], [-4.97, 4.81, 40.5], [-6.61, 3.25, 39.14], [-4.97, 4.81, 38.14], [-1.73, -0.18, 37.63], [-4.97, 4.81, 35.91], [-1.73, -0.18, 35.39], [-8.82, -4.23, 34.4], [-1.73, -0.17, 33.0], [-3.89, 0.45, 32.04], [-4.96, 4.83, 31.5], [-6.64, 3.41, 29.76], [-4.93, 4.9, 29.12], [-2.44, 1.69, 27.14], [-3.36, -1.75, 45.24], [-5.54, -1.12, 44.25], [-3.9, 0.43, 43.72], [-5.54, -1.11, 42.04], [-7.72, -0.5, 41.51], [-3.37, -1.73, 40.5], [-10.43, 2.31, 39.14], [-3.37, -1.73, 38.14], [-5.54, -1.11, 37.63], [-3.37, -1.73, 35.91], [-5.54, -1.11, 35.39], [-3.9, 0.45, 34.4], [-5.57, -1.08, 33.03], [-7.73, -0.49, 32.07], [-3.4, -1.78, 31.57], [-10.43, 2.18, 29.73], [-3.35, -1.74, 29.36], [-5.45, -1.14, 28.76], [-7.17, -2.69, 45.24], [-9.36, -2.06, 44.25], [-7.71, -0.5, 43.72], [-9.36, -2.05, 42.04], [-11.53, -1.43, 41.51], [-7.18, -2.67, 40.5], [-8.82, -4.23, 39.14], [-7.18, -2.67, 38.14], [-9.36, -2.05, 37.63], [-7.18, -2.67, 35.91], [-9.36, -2.05, 35.39], [-7.72, -0.49, 34.4], [-9.31, -2.04, 33.05], [-11.57, -1.35, 32.06], [-7.17, -2.68, 31.5], [-8.98, -4.28, 29.81], [-7.13, -2.58, 29.28], [-9.42, -2.18, 28.33], [-2.25, 1.98, 45.24], [-4.44, 2.62, 44.25], [-11.53, -1.44, 43.72], [-4.44, 2.62, 42.04], [-6.61, 3.24, 41.51], [-2.26, 2.0, 40.5], [-3.9, 0.45, 39.14], [-2.26, 2.0, 38.14], [-4.44, 2.62, 37.63], [-2.26, 2.0, 35.91], [-4.44, 2.62, 35.39], [-11.53, -1.42, 34.4], [-4.49, 2.63, 33.04], [-6.57, 3.29, 31.99], [-2.3, 2.1, 31.6], [-3.68, 0.42, 29.83], [-2.32, 2.13, 29.4], [-4.6, 2.52, 28.57], [-6.07, 1.05, 45.24], [-8.25, 1.68, 44.25], [-6.61, 3.23, 43.72], [-8.25, 1.69, 42.04], [-10.43, 2.31, 41.51], [-6.08, 1.07, 40.5], [-7.72, -0.49, 39.14], [-6.08, 1.07, 38.14], [-8.25, 1.69, 37.63], [-6.08, 1.07, 35.91], [-8.25, 1.69, 35.39], [-6.61, 3.25, 34.4], [-8.21, 1.67, 33.03], [-10.43, 2.28, 32.03], [-6.05, 1.08, 31.43], [-7.78, -0.48, 29.84], [-6.14, 0.97, 29.25], [-8.24, 1.64, 28.26], [-9.88, 0.12, 45.24], [-12.07, 0.75, 44.25], [-10.42, 2.3, 43.72], [-12.07, 0.75, 42.04], [-8.82, -4.23, 41.51], [-9.89, 0.13, 40.5], [-11.53, -1.42, 39.14], [-9.89, 0.14, 38.14], [-12.07, 0.75, 37.63], [-9.89, 0.14, 35.91], [-12.07, 0.76, 35.39], [-10.43, 2.31, 34.4], [-12.08, 0.78, 33.05], [-8.85, -4.23, 32.02], [-9.89, 0.12, 31.57], [-11.56, -1.29, 29.81], [-9.85, 0.07, 29.27], [-7.21, -4.37, 27.91]], "largest_force_eV_per_A": 0.047}, "notes_on_the_results": {"warnings": ["The joined cell has rearranged, moving an atom of F in YOF by 2.3 Å, and another search could end elsewhere.", "The crystals have begun to react or mix, and the values include that. These atoms have lost at least half of their shortest bonds to their own crystal, and are bonded to the other: 1 F of YOF (from Y to Y)."]}, "run_times": ["structure search with the learned potential PET-MAD and D3 (240 atoms): 787 s on 16 vCPUs (AMD EPYC).", "r²SCAN+rVV10 potentials and edges of a bulk crystal in our DFT code, 2 runs (6 to 11 atoms): 6 to 11 s each on 16 vCPUs (AMD EPYC).", "HSE06 band edges of a bulk crystal in our DFT code, 2 runs (6 to 11 atoms): 8 to 9 s each on 16 vCPUs (AMD EPYC).", "r²SCAN+rVV10 relaxation of a slab in our DFT code, 3 runs (108 to 240 atoms): 42 to 633 s each on 16 vCPUs (AMD EPYC, Intel Xeon).", "r²SCAN+rVV10 single point of a slab in our DFT code, 3 runs (108 to 240 atoms): 55 to 303 s each on 16 vCPUs (AMD EPYC, Intel Xeon)."]}